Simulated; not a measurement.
{"formula": "CsGd(SeO4)2", "space_group": "P-3", "property": "orbital make-up of the electronic states", "method": {"name": "r²SCAN, with Löwdin's projections of the states", "program": "our DFT code", "known_error": "In our tests on 61 crystals, our DFT code and VASP agreed within 0.05 eV on a centre and 1 point on a share nine times in ten, but another choice of orbitals often changes a share by 10 to 60% of itself, and typically moves a centre by 0.1 eV, or by 0.3 for an early metal's d and 0.7 for a metal's p."}, "notes": ["Our DFT code projects the states on free atoms' orbitals, made orthogonal by Löwdin's method, and our own script averages over energy, so counts and shares are approximate.", "A shell's centre is the mean energy of the middle 80% of its filled states, over all its element's atoms, and its marks are the means around their 10% and 90% points. Its count includes its share of the bonds, so a formally empty shell has one too.", "What a shell has below the lowest energy that is counted, as in the 2s bands of N, O and F, is left out, so its count can be short.", "r²SCAN puts Gd's filled 4f states about 3 eV too high, and its empty ones too low.", "Energies are from the valence-band top, and states are counted down to −12 eV, or −17 for Cs 5p. A shell may have gaps between its marks, so its centre is a mean and needn't be a level. Weight in a distant band can pull a mark far out, and the centre too.", "The shares of the highest filled and the lowest empty state are means over any states that are degenerate with them. Those within 0.3 eV can differ, since a flatter band nearby can outweigh that state.", "The rest of the states lies in shells that aren't named, such as most elements' outer s, or in no orbital, as between the atoms. At the lowest empty state it is so large that the named shells are a poor description. Most metals' empty p shells aren't projected on, so their neighbours' counts and shares take in part of that weight.", "The empty d shell of Cs isn't projected on, so the other atoms' shares take in part of that weight.", "The d shell of Gd is wide enough to take in part of the neighbours' states, so its weight in the filled states can be too high.", "These states are calculated without spin–orbit coupling, which would split Cs 5p, Gd 4f and Se 4p.", "The remaining notes are on the crystal's structure and ground state.", "The gap in r²SCAN is typically 20 to 30% too narrow, by our tests.", "r²SCAN can choose the wrong magnetic order, or give one to a crystal that really has none."], "caution": "The crystal's structure or ground state is in some doubt; see the notes after the results.", "structure": {"cell": {"a": 5.493, "c": 8.968}, "sites": [["Cs", "1a", 0, 0, 0], ["Gd", "1b", 0, 0, 0.5], ["Se", "2d", "1/3", "2/3", 0.279], ["O", "2d", "1/3", "2/3", 0.0988], ["O", "6g", 0.0835, 0.3618, 0.3438]], "relaxed_in": "r²SCAN", "starting_structure": "a guess, made by putting other elements into another crystal's structure, and relaxing or resizing it with learned potentials"}, "values": {"filled_shells": {"Cs 5p": {"electrons_per_atom": 6.0, "centre_eV": -5.17, "lower_mark_eV": -5.4, "upper_mark_eV": -4.6}, "Gd 5d": {"electrons_per_atom": 1.1, "centre_eV": -3.04, "lower_mark_eV": -7.2, "upper_mark_eV": -0.8}, "Gd 4f": {"electrons_per_atom": 7.1, "centre_eV": -2.02, "lower_mark_eV": -2.3, "upper_mark_eV": -1.3}, "Se 4p": {"electrons_per_atom": 1.4, "centre_eV": -5.0, "lower_mark_eV": -5.6, "upper_mark_eV": -3.3}, "O 2p": {"electrons_per_atom": 4.9, "centre_eV": -1.81, "lower_mark_eV": -5.4, "upper_mark_eV": -0.2}}, "shares_within_0.3_eV_of_the_valence_band_top_percent": {"O 2p": 96, "Gd 4f": 1, "the rest": 2}, "shares_within_0.3_eV_of_the_conduction_band_bottom_percent": {"Gd 4f": 92, "O 2p": 3, "the rest": 4}, "shares_of_the_highest_filled_state_percent": {"O 2p": 97, "Gd 4f": 1, "the rest": 2}, "shares_of_the_lowest_empty_state_percent": {"O 2p": 24, "Gd 5d": 1, "Se 4p": 1, "the rest": 75}, "other_spins_edge_below_the_valence_band_top_eV": 0.0, "other_spins_edge_above_the_conduction_band_bottom_eV": 0.09, "top_and_bottom_have_opposite_spins": false}, "ground_state": {"method": "r²SCAN", "program": "our DFT code", "energy_above_hull_meV_per_atom": 0, "magnetic_order": "ferromagnetic", "kind_of_order_is_decided_in_this_method": false}, "notes_on_the_results": {"notes": ["The highest energy at which Cs 5p holds most of the states is −5.02 eV, with no empty range between that and the next filled states.", "The remaining notes are on the crystal's structure and ground state.", "The magnetic order is undecided, since the lowest states are too close to rank with confidence."]}, "run_times": {"this_property": ["Our DFT code, r²SCAN single point with density of states (12 atoms, 108 k-points, 1,008-point k-mesh for the density of states, spin-polarised): 47 s on 16 vCPUs (Intel Xeon)."]}}